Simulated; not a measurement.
{"material": "amorphous Si₇₆Al₂₄ oxynitride with 32% N", "family": "silicate, aluminate and oxynitride glasses", "design": {"Al": 24, "Mg": 0, "Sr": 0, "La": 0, "Y": 0, "Sc": 0, "Ta": 0, "Ti": 0, "nitrogen": 32}, "nominal_atomic_percent": {"Si": 29.0, "Al": 9.16, "O": 42.05, "N": 19.79}, "method": "One small cell of this glass, which a learned potential quenched from the melt. r²SCAN in the DFT code relaxed the atoms without spin, in a cell whose volume the potential had set, and HSE06 was run on the result. A gap lies between a cell's highest filled and lowest empty levels at Γ, so tail and defect states count. The formation energy is from the elements' crystals and O₂ and N₂ molecules, with no correction. The quench is many orders of magnitude faster than any real melt's, and the glass has no hydrogen or pores, so a deposited film may be denser or lighter. This composition may crystallise, unmix or lose nitrogen when it is really melted.", "check_against_measurements": "None of these values has been checked against measurements.", "atoms_in_the_cell": {"Al": 8, "N": 16, "O": 34, "Si": 23}, "shows_crystalline_order": false, "formation_energy_ev_per_atom": -2.242, "r2scan_gap_ev": 3.679, "hse06_gap_ev": 4.631, "relaxation": {"converged": true, "steps": 6, "energy_change_ev": -0.089, "largest_force_left_ev_per_angstrom": 0.029}, "structure_from_the_learned_potential": {"cubic_cell_side_angstrom": 10.04, "positions_angstrom": {"Al": [[5.767, 2.698, 0.797], [5.914, 8.484, 6.264], [6.754, 0.72, 4.971], [1.453, 0.481, 7.086], [9.016, 8.669, 1.87], [7.382, 5.893, 4.145], [6.706, 5.108, 1.183], [5.946, 8.222, 3.487]], "N": [[4.217, 5.893, 8.534], [9.949, 9.99, 0.981], [2.703, 9.38, 0.832], [5.198, 8.016, 0.057], [0.314, 8.073, 5.879], [6.565, 2.613, 9.174], [9.68, 2.49, 2.807], [4.346, 7.846, 7.036], [1.561, 3.434, 4.375], [0.485, 0.803, 5.405], [7.329, 5.349, 9.468], [5.849, 0.186, 7.519], [3.015, 6.468, 0.984], [0.966, 9.147, 8.424], [9.468, 8.612, 3.62], [1.812, 1.986, 1.773]], "O": [[6.456, 7.185, 4.923], [5.004, 4.46, 0.77], [8.744, 2.957, 4.942], [6.798, 0.242, 0.04], [7.968, 7.912, 0.159], [6.902, 6.225, 2.482], [2.875, 5.796, 5.733], [5.617, 9.462, 4.751], [0.913, 2.002, 7.94], [2.649, 4.024, 9.542], [6.764, 4.157, 4.36], [0.553, 7.54, 0.988], [4.231, 2.574, 7.821], [4.476, 8.154, 2.599], [7.138, 1.503, 3.498], [7.127, 3.464, 1.907], [8.477, 1.024, 8.187], [6.407, 4.314, 6.947], [1.768, 6.684, 7.788], [9.102, 5.959, 4.398], [8.023, 9.778, 5.683], [2.698, 1.483, 9.37], [8.76, 3.619, 7.949], [2.245, 3.659, 6.966], [3.152, 0.655, 6.59], [4.254, 3.873, 5.093], [9.296, 6.917, 8.143], [6.715, 7.492, 7.933], [7.083, 8.877, 2.184], [9.657, 2.494, 0.113], [5.701, 1.991, 5.76], [1.389, 6.79, 3.389], [1.11, 4.776, 1.845], [4.532, 1.588, 1.298]], "Si": [[1.109, 9.063, 0.132], [0.55, 7.72, 7.551], [4.606, 1.218, 7.002], [6.614, 8.802, 0.603], [2.663, 2.848, 8.372], [3.693, 5.191, 9.994], [3.252, 6.534, 7.156], [9.459, 2.286, 8.551], [5.766, 3.657, 5.606], [1.51, 6.378, 1.812], [7.914, 6.833, 8.916], [2.693, 4.177, 5.521], [7.919, 2.89, 3.389], [3.038, 1.119, 0.879], [0.184, 2.307, 4.664], [3.804, 8.046, 1.158], [6.886, 1.004, 8.627], [0.161, 1.57, 1.338], [5.105, 7.351, 8.486], [7.208, 3.98, 8.38], [9.528, 9.457, 5.123], [1.269, 3.373, 2.66], [0.101, 7.209, 4.354]]}}, "structure_relaxed_by_dft": {"cubic_cell_side_angstrom": 10.04, "positions_angstrom": {"Al": [[5.758, 2.696, 0.803], [5.88, 8.524, 6.25], [6.749, 0.734, 4.96], [1.466, 0.462, 7.085], [9.011, 8.702, 1.883], [7.366, 5.912, 4.161], [6.707, 5.121, 1.2], [5.913, 8.243, 3.491]], "N": [[4.216, 5.885, 8.536], [9.962, 9.997, 0.987], [2.702, 9.376, 0.813], [5.188, 8.011, 0.057], [0.285, 8.06, 5.881], [6.566, 2.599, 9.185], [9.687, 2.483, 2.796], [4.346, 7.838, 7.034], [1.558, 3.44, 4.376], [0.477, 0.799, 5.42], [7.335, 5.332, 9.482], [5.856, 0.194, 7.509], [3.018, 6.468, 0.989], [0.958, 9.13, 8.421], [9.443, 8.614, 3.622], [1.827, 2.001, 1.741]], "O": [[6.445, 7.22, 4.915], [5.01, 4.462, 0.785], [8.757, 2.945, 4.928], [6.834, 0.206, 0.022], [7.97, 7.878, 0.188], [6.897, 6.231, 2.494], [2.873, 5.81, 5.715], [5.583, 9.5, 4.736], [0.919, 2.004, 7.937], [2.675, 4.0, 9.567], [6.761, 4.167, 4.365], [0.563, 7.542, 0.986], [4.238, 2.59, 7.808], [4.447, 8.169, 2.601], [7.165, 1.496, 3.477], [7.141, 3.474, 1.909], [8.49, 1.019, 8.18], [6.404, 4.319, 6.963], [1.773, 6.685, 7.79], [9.091, 5.966, 4.384], [8.004, 9.775, 5.659], [2.734, 1.463, 9.34], [8.754, 3.606, 7.942], [2.248, 3.71, 6.994], [3.161, 0.644, 6.593], [4.252, 3.875, 5.127], [9.292, 6.902, 8.15], [6.714, 7.473, 7.96], [7.062, 8.89, 2.181], [9.645, 2.486, 0.107], [5.724, 2.004, 5.766], [1.382, 6.796, 3.391], [1.121, 4.781, 1.85], [4.54, 1.56, 1.279]], "Si": [[1.102, 9.057, 0.13], [0.547, 7.711, 7.545], [4.602, 1.226, 7.011], [6.612, 8.783, 0.603], [2.672, 2.848, 8.37], [3.697, 5.185, 9.998], [3.253, 6.525, 7.15], [9.463, 2.278, 8.546], [5.773, 3.66, 5.617], [1.516, 6.382, 1.822], [7.919, 6.817, 8.929], [2.692, 4.189, 5.53], [7.929, 2.897, 3.393], [3.047, 1.109, 0.853], [0.196, 2.292, 4.664], [3.801, 8.05, 1.15], [6.903, 0.994, 8.624], [0.173, 1.577, 1.332], [5.105, 7.345, 8.485], [7.209, 3.971, 8.392], [9.513, 9.455, 5.13], [1.261, 3.369, 2.652], [0.085, 7.216, 4.339]]}}, "run_times": ["a learned potential's quench at 7 K/ps in LAMMPS, 4 melts to a run, 4 runs (401 atoms): 4,653 to 4,740 s each on 4 vCPUs (AMD EPYC).", "a learned potential's quench of 6 small cells in LAMMPS (81 atoms): 264 s on 4 vCPUs (AMD EPYC).", "r²SCAN relaxation, 6 runs (76 to 81 atoms): 21 to 48 s each on 16 vCPUs (AMD EPYC, Intel Xeon).", "r²SCAN single point, 6 runs (76 to 81 atoms): 9 to 17 s each on 16 vCPUs (AMD EPYC, Intel Xeon).", "HSE06 single point, 6 runs (76 to 81 atoms): 11 to 28 s each on 16 vCPUs (AMD EPYC, Intel Xeon)."]}